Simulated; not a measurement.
{"material": "F-43m YNiSb(110) on Fm-3m PbSe(110)", "family": "junctions of semiconductors and insulators", "design": {"substrate": "PbSe", "film": "YNiSb", "fit": 1}, "method": "One abrupt interface between two stoichiometric slabs in vacuum, at 0 K, with the film strained to the substrate. Indices are on the axes of each space group's standard setting. Each crystal was relaxed beforehand in r²SCAN+rVV10 in VASP. The learned potential PET-MAD ranked its faces and endings, and with D3 chose the arrangement, and but for magnetic metals and some other magnets set the film's thinning and inner displacements and each slab's far face, which DFT holds as they are. r²SCAN+rVV10 in our DFT code (PAW, 480 eV, dipole correction) relaxed up to 6 Å on each side of the interface, and the same atoms of each slab alone, for up to three pairs of endings. The values are those of the pair with the highest work of separation less the cost of its two cuts, which is the potential's less what the bare slabs gain in DFT. Band edges are those of the unstrained bulk crystals in HSE06, plus any spin–orbit shift, lined up by the atoms' potentials in each slab's middle, and followed to the interface along any field there. The spin–orbit shifts of PbSe are HSE06's own, on that build. They're how far the whole zone's edges move, against the mean potential, when the coupling is turned on. The spin–orbit shifts of YNiSb are from r²SCAN in VASP.", "check_against_measurements": {"summary": "The valence offsets were compared with published measurements on 103 pairs, whatever face was measured, and the conduction offsets on 40, many of them derived from measured gaps. They were 0.91 and 0.93 eV off (root mean square). Half of the valence offsets were within 0.38 eV, but 19 missed by over 1 eV, and the worst by 3.9 eV. Sorted afterwards, those with a face that is said to be made neutral by a partly filled plane, or with a warning of a field, did no better than predicting no change, and those with a gap of over 6 eV were about 1.2 eV off. The work and the dipole are unchecked. About a fifth of the library was added after this comparison: most of its magnets, ordered alloys and semimetals, every crystal of over 24 atoms, and those with Pr, Nd or a noble gas.", "properties": {"valence offset": {"bar": "missed, with a mean error in a change of 0.92 eV, against a bar of 0.35 and 1.76 for predicting no change", "least_change_taken_as_resolved": "0.95 eV"}, "conduction offset": {"bar": "missed, with a mean error in a change of 0.70 eV, against a bar of 0.35 and 1.42 for predicting no change", "least_change_taken_as_resolved": "0.95 eV"}}}, "known_limit": "Our DFT code often warns that a k-mesh, which is shifted off Γ, lacks the crystal's symmetry. For 107 bulk crystals with that warning, the HSE06 gaps were within 0.1 eV of VASP's. Its effect on the slabs is untested.", "warnings": ["Nothing tests how far the two crystals would react in time, or whether this interface could be grown. Other faces, endings or oxygen contents can give very different values."], "caution": "Some of these results are doubtful; see the notes after them.", "substrate": {"formula": "PbSe", "space_group": "Fm-3m", "lattice_lengths_A": [6.145, 6.145, 6.145], "face": "(110)", "cells_in_the_ending": 1, "outer_planes_before_relaxing": "PbSe, PbSe at 2.2 Å", "on_the_relaxed_bare_face": "each element's outermost atom lies at a depth of 0.0 Å for Se and 0.1 Å for Pb", "hse06_gap_eV": 0.15, "r2scan_rvv10_gap_without_spin_orbit_coupling_eV": 0.57, "spin_orbit_coupling_included": true, "bare_ionisation_energy_eV": 4.69, "bare_electron_affinity_eV": 4.53}, "film": {"formula": "YNiSb", "space_group": "F-43m", "lattice_lengths_A": [6.312, 6.312, 6.312], "face": "(110)", "cells_in_the_ending": 1, "outer_planes_before_relaxing": "YNiSb, YNiSb at 2.2 Å", "on_the_relaxed_bare_face": "each element's outermost atom lies at a depth of 0.0 Å for Sb, 0.1 Å for Y and 0.3 Å for Ni", "note": "The lattice lengths are the unstrained crystal's, and the bare levels the strained film's.", "hse06_gap_eV": 0.4, "r2scan_rvv10_gap_without_spin_orbit_coupling_eV": 0.4, "spin_orbit_coupling_included": true, "bare_ionisation_energy_eV": 3.77, "bare_electron_affinity_eV": 3.37}, "fit": "1 cell of YNiSb(110) on 1 of PbSe(110), with [1-10] along [1-10], in 26.7 Å² and 52 atoms; the film is strained by −2.6% and −2.6% in the plane and +1.9% along its normal", "values": {"valence_offset_eV": null, "conduction_offset_eV": null, "work_of_separation_J_per_m2": 2.0, "shortest_distance_across_A": 2.5, "interface_dipole_eV": null, "alignment": null}, "standard_errors": {"valence_offset_eV": null, "conduction_offset_eV": null, "interface_dipole_eV": null}, "definitions": {"valence_offset_eV": "The film's valence edge less the substrate's.", "conduction_offset_eV": "The film's conduction edge less the substrate's.", "work_of_separation_J_per_m2": "The energy to part the interface into two relaxed slabs, with the film still strained.", "shortest_distance_across_A": "The shortest distance between an atom of the substrate and one of the film.", "interface_dipole_eV": "How far joining raises the film's levels against the substrate's, from where a common vacuum level puts them.", "standard_errors": "Rough allowances for tied endings, a field in a slab, charge in r²SCAN's bands or a semimetal's gap on the k-mesh. They aren't statistical, and leave out the method's own error."}, "search": ["the learned potential PET-MAD, with D3's dispersion, relaxed 32 placings, and has a work of separation of 2.00 J/m² for this one", "PbSe ends, before relaxing and in one cell of its face, in PbSe, PbSe at 2.2 Å", "YNiSb ends, before relaxing and in one cell of its face, in YNiSb, YNiSb at 2.2 Å"], "other_endings": [], "bonding": "shortest distance across 2.50 Å (Ni–Se, the film's atom first); contacts within 1.17 times their covalent radii and 0.7 Å of both atoms' shortest: Ni–Se 3.7 per nm² at 2.50 Å, Ni–Pb 3.7 per nm² at 2.86 Å, Y–Se 7.5 per nm² at 2.90 Å, Sb–Pb 7.5 per nm² at 3.19 Å", "structure": {"cell_A": [[4.345, 0.0, 0.0], [0.0, 6.145, 0.0], [0.0, 0.0, 57.6]], "symbols": "Pb Se Pb Se Pb Se Pb Se Pb Se Pb Se Pb Se Pb Se Pb Se Pb Se Pb Se Y Ni Sb Y Ni Sb Y Ni Sb Y Ni Sb Y Ni Sb Y Ni Sb Y Ni Sb Y Ni Sb Y Ni Sb Y Ni Sb", "substrate_atoms": 22, "positions_from_the_learned_potential_A": [[0.0, 0.2, 6.58], [4.34, 2.99, 6.55], [2.17, 3.08, 8.49], [2.17, 6.14, 8.51], [0.0, 0.03, 10.9], [0.0, 3.04, 10.9], [2.17, 3.07, 12.98], [2.17, 0.0, 12.98], [0.0, 0.0, 15.15], [0.0, 3.07, 15.15], [2.17, 3.07, 17.33], [2.17, 0.0, 17.33], [0.0, 0.0, 19.5], [0.0, 3.07, 19.5], [2.17, 3.07, 21.67], [2.17, 0.0, 21.67], [4.34, 6.14, 23.89], [4.34, 3.06, 23.99], [2.17, 3.14, 26.02], [2.17, 6.08, 26.0], [4.34, 0.13, 28.3], [4.34, 3.2, 28.54], [4.34, 6.05, 51.0], [2.17, 1.57, 50.79], [4.34, 2.99, 51.05], [2.17, 3.02, 48.69], [4.34, 4.6, 48.7], [2.17, 6.1, 48.72], [4.34, 6.09, 46.43], [2.17, 1.51, 46.43], [4.34, 3.04, 46.43], [2.17, 3.02, 44.16], [4.34, 4.58, 44.16], [2.17, 6.11, 44.16], [4.34, 6.09, 41.89], [2.17, 1.51, 41.89], [4.34, 3.04, 41.89], [2.17, 3.02, 39.61], [4.34, 4.58, 39.61], [2.17, 6.11, 39.61], [4.34, 6.09, 37.34], [2.17, 1.51, 37.34], [4.34, 3.04, 37.34], [2.17, 3.02, 35.07], [4.34, 4.58, 35.08], [2.17, 6.11, 35.09], [4.34, 6.1, 32.86], [2.17, 1.54, 32.79], [4.34, 3.04, 32.78], [2.17, 2.95, 30.43], [4.34, 4.62, 30.57], [2.17, 6.06, 30.63]], "relaxed_positions_A": [[0.0, 0.2, 6.58], [4.34, 2.99, 6.55], [2.17, 3.08, 8.49], [2.17, 6.14, 8.51], [0.0, 0.03, 10.9], [0.0, 3.04, 10.9], [2.17, 3.07, 12.98], [2.17, 0.0, 12.98], [0.0, 0.0, 15.15], [0.0, 3.07, 15.15], [2.17, 3.07, 17.33], [2.17, 0.0, 17.33], [0.0, 0.0, 19.5], [0.0, 3.07, 19.5], [2.17, 3.07, 21.67], [2.17, 0.0, 21.67], [4.34, 6.15, 23.9], [4.34, 3.06, 23.94], [2.17, 3.15, 26.01], [2.17, 6.1, 25.97], [4.34, 0.17, 28.29], [4.34, 3.23, 28.48], [4.34, 6.05, 51.01], [2.17, 1.57, 50.8], [4.34, 2.99, 51.06], [2.17, 3.03, 48.7], [4.34, 4.61, 48.71], [2.17, 6.1, 48.72], [4.34, 6.09, 46.44], [2.17, 1.51, 46.44], [4.34, 3.04, 46.44], [2.17, 3.02, 44.17], [4.34, 4.58, 44.17], [2.17, 6.11, 44.17], [4.34, 6.09, 41.89], [2.17, 1.51, 41.89], [4.34, 3.04, 41.89], [2.17, 3.02, 39.62], [4.34, 4.58, 39.62], [2.17, 6.11, 39.62], [4.34, 6.09, 37.34], [2.17, 1.51, 37.34], [4.34, 3.04, 37.34], [2.17, 3.02, 35.06], [4.34, 4.58, 35.08], [2.17, 6.12, 35.09], [4.34, 6.1, 32.84], [2.17, 1.54, 32.78], [4.34, 3.04, 32.76], [2.17, 2.94, 30.39], [4.34, 4.6, 30.58], [2.17, 6.06, 30.62]], "largest_force_eV_per_A": 0.011}, "notes_on_the_results": {"warnings": ["Spin–orbit coupling may close or invert PbSe's gap, so its edges may be out by a few tenths of an eV.", "The comparison with measurements had no search of the whole zone, and took every spin–orbit shift from r²SCAN, so it doesn't test how the edges of PbSe are found here."], "why_null": "Values of valence_offset_eV, conduction_offset_eV, interface_dipole_eV and alignment that aren't known to be sound are left out."}, "run_times": ["structure search with the learned potential PET-MAD and D3 (52 atoms): 109 s on 16 vCPUs (AMD EPYC).", "r²SCAN+rVV10 potentials and edges of a bulk crystal in our DFT code, 2 runs (2 to 3 atoms): 4 to 7 s each on 16 vCPUs (AMD EPYC, Intel Xeon).", "HSE06 band edges of a bulk crystal in our DFT code, 2 runs (2 to 3 atoms): 6 to 7 s each on 16 vCPUs (AMD EPYC).", "r²SCAN+rVV10 relaxation of a slab in our DFT code, 3 runs (22 to 52 atoms): 29 to 181 s each on 16 vCPUs (AMD EPYC, Intel Xeon).", "r²SCAN+rVV10 single point of a slab in our DFT code, 3 runs (22 to 52 atoms): 33 to 161 s each on 16 vCPUs (Intel Xeon).", "HSE06 band edges of PbSe, at listed points and over the zone, in our DFT code (2 atoms): 9 s on 16 vCPUs (Intel Xeon).", "HSE06 band edges of PbSe over the zone, without and with spin–orbit coupling, each started from r²SCAN, in our DFT code (2 atoms): 41 s on 16 vCPUs (Intel Xeon).", "HSE06 band edges of YNiSb, at listed points and over the zone, in our DFT code (3 atoms): 9 s on 16 vCPUs (AMD EPYC)."]}